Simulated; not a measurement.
{"formula": "BiTa3(PO4)6", "space_group": "R3", "property": "band gap", "method": {"name": "HSE06, without phonons or spin–orbit coupling, but for the values that name the coupling", "program": "dft"}, "notes": ["The change that spin–orbit coupling makes to the gap is from HSE06 made self-consistent with it.", "Coordinates of k are in the reciprocal axes of the conventional cell."], "values": {"band_gap_eV": 4.56, "gap_type": "direct", "valence_top_at": "zone-boundary point k = (0, 0, 1.5)", "conduction_bottom_at": "zone-boundary point k = (0, 0, 1.5)", "least_direct_gap_eV": 4.56, "band_gap_with_spin_orbit_eV": 4.45, "least_direct_gap_with_spin_orbit_eV": 4.45}, "structure": {"cell": {"a": 8.741, "c": 22.483}, "sites": [["Bi", "3a", 0, 0, 0.0001], ["Ta", "3a", 0, 0, 0.2223], ["Ta", "3a", 0, 0, 0.5051], ["Ta", "3a", 0, 0, 0.7221], ["P", "9b", 0.0451, 0.6669, 0.7816], ["P", "9b", 0.0772, 0.3852, 0.2802], ["O", "9b", 0.0201, 0.1874, 0.2745], ["O", "9b", 0.0241, 0.82, 0.4611], ["O", "9b", 0.0597, 0.8491, 0.77], ["O", "9b", 0.0676, 0.834, 0.0629], ["O", "9b", 0.1586, 0.4093, 0.6146], ["O", "9b", 0.158, 0.6873, 0.8374], ["O", "9b", 0.1905, 0.4702, 0.2248], ["O", "9b", 0.1951, 0.4597, 0.3361]], "relaxed_in": "r²SCAN", "starting_structure": "a guess, made by putting other elements into another crystal's structure, and relaxing or resizing it with learned potentials"}, "ground_state": {"method": "r²SCAN", "program": "dft", "energy_above_hull_meV_per_atom": 0, "band_gap_eV": 3.63, "band_gap_with_spin_orbit_eV": 3.52, "magnetic_order": "none"}, "notes_on_the_results": {"notes": ["The valence bands are as high at Γ, to within 0.01 eV."], "on_the_method": {"known_error": "In our tests on 35 oxides of early transition metals to which it gave over 4 eV, HSE06's gap was always wider than the measured one, mostly an edge of absorption, by 1.0 eV on average."}}, "run_times": {"this_property": ["HSE06 single point with band energies, 2 runs (34 atoms, bands at 2 k-points): 52 s (16 k-points) and 75 s (2×2×2 k-mesh) on 16 vCPUs (AMD EPYC).", "HSE06+SOC single point with band energies (34 atoms, 2×2×2 k-mesh, bands at 2 k-points): 3.1 min on 32 vCPUs (AMD EPYC).", "Together these used 2.2 vCPU-hours."]}}